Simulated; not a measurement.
{"formula": "TlCmTe2", "space_group": "R-3m", "property": "orbital make-up of the electronic states", "method": {"name": "r²SCAN+rVV10, with Löwdin's projections of the states", "program": "our DFT code", "known_error": "In our tests on 61 crystals, our DFT code and VASP agreed within 0.05 eV on a centre and 1 point on a share nine times in ten, but another choice of orbitals often changes a share by 10 to 60% of itself, and typically moves a centre by 0.1 eV, or by 0.3 for an early metal's d and 0.7 for a metal's p."}, "notes": ["Our DFT code projects the states on free atoms' orbitals, made orthogonal by Löwdin's method, and our own script averages over energy, so counts and shares are approximate.", "A shell's centre is the mean energy of the middle 80% of its filled states, over all its element's atoms, and its marks are the means around their 10% and 90% points. Its count includes its share of the bonds, so a formally empty shell has one too.", "In reality the 5f states of Cm are much changed by spin–orbit coupling and by correlation, which are left out, so their figures are only a rough guide.", "The shares of the highest filled and the lowest empty state are means over any states that are degenerate with them. Those within 0.3 eV can differ, since a flatter band nearby can outweigh that state.", "The rest of the states lies in shells that aren't named, such as most elements' outer s, or in no orbital, as between the atoms. Most metals' empty p shells aren't projected on, so their neighbours' counts and shares take in part of that weight.", "The d shell of Cm is wide enough to take in part of the neighbours' states, so its weight in the filled states can be too high.", "These states are calculated without spin–orbit coupling, which would split Te 5p and Tl 6p.", "The remaining notes are on the crystal's structure and ground state.", "Nearly all the compounds of Cm from which the hull is built are copies of like elements' compounds, so a missing competing phase is likelier than usual.", "Without spin–orbit coupling, a narrow gap in r²SCAN+rVV10 of a compound of Sb, Te, Hg or Tl can be too wide as well as too narrow.", "With spin–orbit coupling a gap in r²SCAN+rVV10 is usually too narrow, so it needn't be nearer the real one than the gap without.", "r²SCAN+rVV10 can choose the wrong magnetic order, or give one to a crystal that really has none."], "structure": {"cell": {"a": 4.483, "c": 24.256}, "sites": [["Tl", "3a", 0, 0, 0], ["Cm", "3b", 0, 0, 0.5], ["Te", "6c", 0, 0, 0.2397]], "relaxed_in": "r²SCAN+rVV10", "starting_structure": "a guess, made by putting other elements into another crystal's structure, with its cell estimated from like compounds, by learned potentials and a fit to DFT's volumes"}, "values": {"filled_shells": {"Tl 6s": {"electrons_per_atom": 1.9, "centre_eV": -5.17, "lower_mark_eV": -6.2, "upper_mark_eV": -1.5}, "Tl 6p": {"electrons_per_atom": 1.0, "centre_eV": null, "lower_mark_eV": null, "upper_mark_eV": -1.9}, "Cm 6d": {"electrons_per_atom": 1.9, "centre_eV": null, "lower_mark_eV": null, "upper_mark_eV": -1.6}, "Cm 5f": {"electrons_per_atom": 7.1, "centre_eV": -3.89, "lower_mark_eV": -4.0, "upper_mark_eV": -3.5}, "Te 5s": {"electrons_per_atom": 1.7, "centre_eV": -10.99, "lower_mark_eV": -11.7, "upper_mark_eV": -9.6}, "Te 5p": {"electrons_per_atom": 4.4, "centre_eV": -2.46, "lower_mark_eV": -4.4, "upper_mark_eV": -1.3}}, "shares_within_0.3_eV_of_the_valence_band_top_percent": {"Te 5p": 61, "Tl 6s": 19, "Cm 5f": 14, "Cm 6d": 2, "Tl 6p": 2, "Te 5s": 1, "the rest": 1}, "shares_within_0.3_eV_of_the_conduction_band_bottom_percent": {"Cm 5f": 52, "Cm 6d": 33, "Tl 6p": 5, "Te 5p": 4, "the rest": 5}, "shares_of_the_highest_filled_state_percent": {"Te 5p": 60, "Tl 6s": 20, "Cm 5f": 18, "Te 5s": 1, "the rest": 1}, "shares_of_the_lowest_empty_state_percent": {"Cm 6d": 49, "Cm 5f": 30, "Tl 6p": 6, "Te 5p": 3, "Te 5s": 1, "the rest": 10}}, "ground_state": {"method": "r²SCAN+rVV10", "program": "our DFT code", "energy_above_hull_meV_per_atom": 0, "magnetic_order": "antiferromagnetic"}, "notes_on_the_results": {"notes": ["Part of Tl 6p lies far down, among the s bands, which pull its lower mark down to −11.1 eV, and can pull its centre too, which comes out at −4.28 eV, so neither is given as a value.", "Part of Cm 6d lies far down, among the s bands, which pull its lower mark down to −10.6 eV, and can pull its centre too, which comes out at −3.45 eV, so neither is given as a value.", "Energies are from the valence-band top, and states are counted down to −12 eV, or −17 for Tl 6s, Tl 6p, Cm 6d, Te 5s and Te 5p. A shell may have gaps between its marks, so its centre is a mean and needn't be a level. Weight in a distant band can pull a mark far out, and the centre too."]}, "run_times": {"this_property": ["Our DFT code, r²SCAN+rVV10 single point with density of states (8 atoms, 196 k-points, 1,352-point k-mesh for the density of states, spin-polarised): 96 s on 16 vCPUs (Intel Xeon)."]}}